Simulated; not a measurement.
{"series": "Thermal ALD on W(110) with Zn(C2H5)2", "what_changes": "the metal's precursor", "about": "These values are gathered from the members' own records, and the series may have further members that aren't given here. A pair of members is compared in the methods that have both. The methods disagree on it if two put it in opposite orders, each by more than any stated margin, and it's otherwise too close to tell if one is within that margin. Signs are counted likewise. A percentage is null where the mean size is within the margin. Agreement between methods doesn't show that they're right.", "quantities": [{"quantity": "the width of the film's window of self-limited growth up to 400 °C, in K (25 for each temperature in it)", "methods_and_checks": ["Our own mean-field simulations of thermal ALD on one face of the film, every 25 °C from 50 to 650 °C, with rate constants from plane-wave DFT: rev-vdW-DF2's structures and vibrations, and each functional's single points. Doses are 10 Pa of the precursor for 2 s and 100 Pa of each co-reactant for 10 s. optB88-vdW is close kin to rev-vdW-DF2, and RPBE has no dispersion, which can give a molecule a false barrier to landing. The model has only the film's own surface and buries free carbon only where a quantity says so, so it can miss the decomposition that ends a real window. It assumes that by-products never return, so that an uphill cycle can run, that a dose of Si or B limits itself, and that just one layer of a compound film can react in a cycle, and mixes freely. It also assumes that H and a co-reactant's own species don't crowd the precursor's, though in DFT's layers they do. Many windows rest on that, so a note gives rev-vdW-DF2's value with shared crowding where it differs. Each cycle has its own list of steps, whose choice can change a carbon-bearing precursor's growth hundreds of times, and decide whether there is any. A full layer can jam, since a step's products need their whole size in it, which can give a false lack of growth. Growth can be very sensitive to those sizes: making one residue 7% smaller cut one cycle's a hundredfold, and giving fragments that differ only in H their own sizes, in place of one, moved some onsets by over 200 K, in several functionals alike. Growth counts as the film's where it's near its composition, the precursor doesn't go on depositing with its residues, and no one foreign solid stays favoured, with over one atom a nm² of its foreign elements on the face, through all the doses (in unlimited growth, the precursor's) of the last cycle, or of most of the last ones where they swing. One usually is after some dose, so a real film may be impure. Growth doesn't count as self-limited where a longer dose of the precursor, or of a co-reactant with Al or Zn, was found to raise the deposit steeply, to several layers. All four functionals put every checked deposition from a halide, a carbonyl or RuO4 too far uphill, by about half of its enthalpy's mean size, so a lack of growth, or etching, may be false even where they agree. This model missed our pass mark against published processes (70% of each outcome right, and temperatures within 50 K, better than guessing their median and 75% in order). So did an earlier version, whose cases guided its changes. It ran at its own doses, on flat faces, and is fitted to no case, but wasn't built blind to any. Growth counted, self-limited or not, at any temperature that the paper tried, unless one foreign solid stayed favoured. The figures are rev-vdW-DF2's. Its new cases are too few for a pass. Of 6 processes that grew the metal, it grew it in 3, but all of those are just old cases with one more dose. In 6 that grew an oxide or a nitride, it grew no metal, but nothing else either. For 7 precursors, its temperatures of decomposition were a mean 219 K from the published ones (42% of the absolute temperature; +162 K with its sign), or 120 K (23%; +40 K) if their carbon can become graphite, against 85 K for guessing their median. Many of the published ones are only upper bounds, and one is disputed. On the old cases, which are no test of the changes, it grew the metal in 19 of the 24 that did (RPBE in 4, and rev-vdW-DF2 in 2 if every adsorbate crowds every other), and wrongly in 3 of the 11 that didn't. It was off by 78 K (16%; +58 K) in 18 lowest reported temperatures of growth, against 47 K for guessing, and by 267 K (50%; +255 K) in 8 of decomposition, or 126 K (24%; +37 K) with graphite, against 86 K. Temperatures outside 50 to 650 °C count as those ends, and without graphite 9 of the 15 precursors didn't decompose below 650 °C. Most of the processes that grew the metal burn the ligands of Ru, Rh or Ir, and none confirms the model's growth from a chloride, or of a silicide or an aluminide. The model also missed our pass mark on published processes for Co, Cu, Ni, Pt, W and four nitrides, with no silicide or aluminide among them. They were listed beforehand, but the model was then changed after runs on closely related cycles, and a few weren't calculated. In rev-vdW-DF2 it grew the metal in 13 of 15 that did (7 if every adsorbate crowds every other, and 4 in RPBE), though two of those were only a Cu precursor's own decomposition. The count stayed at 13 until more of nitrogen's steps were added, which made it 14, but that came after these results had been seen, so the gain is no test. It grew the metal in just 2 of 12 more that had been set aside as poorer tests. It grew a conducting nitride in 2 of 10 that did, and only from 450 °C. Of 28 that gave an oxide, another nitride or nothing, it wrongly grew the conductor in 11 (4 with that crowding), and nothing in 14. With O₂ or O₃ as the only co-reactant, all 12 processes of Co, Cu, Ni and W really gave oxides, but it gave the metal in 7. It was off by a mean 122 K (23% of the absolute temperature; +89 K with its sign) in 11 lowest reported temperatures of growth, most of all on the nitrides, against 79 K for guessing their median. In 11 temperatures of decomposition, many only bounds and none on Cu or Ni, it was off by 264 K (51%; +264 K), or 135 K (26%; +84 K) with graphite, against 66 K. Those figures count as 650 °C the 2 that didn't grow below that, and the 7 that didn't decompose (1 with graphite)."], "members": [{"member": "W((CH3)3CN)2(N(CH3)2)2", "note": "The precursor's carbon has no sink in the model's main runs, so any that stays shuts the face, and limits the growth by assumption. A lack of deposition by the precursor alone, or a window's upper end, is therefore no sign that it's stable. In the other limit, if its carbon can also become graphite with no barrier, which may be too easy, the precursor alone first goes on depositing at 450 °C in rev-vdW-DF2. Only bare C atoms and chains become graphite, so any other fragments can jam the face, and delay that by over 100 K. Zn leaves as fast as its vapour pressure in the model allows at 50 °C in rev-vdW-DF2; 200 to 250 °C in r²SCAN+rVV10. That rate is an upper bound, and the pressure can be several powers of ten off, so any etching, onset or end of growth there is unsure.", "rev-vdW-DF2": 0.0, "r²SCAN+rVV10": 0.0, "optB88-vdW": 0.0, "RPBE": 0.0}, {"member": "WBr5", "note": "WBr4 (which is assumed to be as volatile as WCl4) or Zn leaves as fast as its vapour pressure in the model allows at 150 °C in rev-vdW-DF2; 75 and 200 °C in r²SCAN+rVV10; 200 °C in optB88-vdW. That rate is an upper bound, and the pressure can be several powers of ten off, so any etching, onset or end of growth there is unsure.", "rev-vdW-DF2": 0.0, "r²SCAN+rVV10": 0.0, "optB88-vdW": 0.0, "RPBE": 0.0}, {"member": "WCl5", "note": "WCl4 or Zn leaves as fast as its vapour pressure in the model allows at 125 °C in rev-vdW-DF2; 75 and 200 °C in r²SCAN+rVV10; 150 °C in optB88-vdW. That rate is an upper bound, and the pressure can be several powers of ten off, so any etching, onset or end of growth there is unsure.", "rev-vdW-DF2": 0.0, "r²SCAN+rVV10": 0.0, "optB88-vdW": 0.0, "RPBE": 0.0}, {"member": "WCl6", "note": "WCl5 or Zn or ZnCl2 leaves as fast as its vapour pressure in the model allows at 50 °C in rev-vdW-DF2; 200 °C in r²SCAN+rVV10; 50 °C in optB88-vdW. That rate is an upper bound, and the pressure can be several powers of ten off, so any etching, onset or end of growth there is unsure.", "rev-vdW-DF2": 0.0, "r²SCAN+rVV10": 0.0, "optB88-vdW": 0.0, "RPBE": 0.0}, {"member": "WF6", "note": "Zn leaves as fast as its vapour pressure in the model allows at 50 °C in rev-vdW-DF2; 200 °C in r²SCAN+rVV10. That rate is an upper bound, and the pressure can be several powers of ten off, so any etching, onset or end of growth there is unsure.", "rev-vdW-DF2": 0.0, "r²SCAN+rVV10": 0.0, "optB88-vdW": 0.0, "RPBE": 0.0}, {"member": "WO2Cl2", "note": "In rev-vdW-DF2 WO2Cl2's dose is over 10,000 times its vapour pressure at 50 °C, so it would probably just condense there. The model doesn't let it, so any growth there may be false. Near or below the simulated amounts of O*, DFT's layers rebuild the face or react, so their saturation is unsure, and a real face may go on reacting.", "rev-vdW-DF2": 0.0, "r²SCAN+rVV10": 0.0, "optB88-vdW": 0.0, "RPBE": 0.0}, {"member": "WOCl4", "note": "WCl4 leaves as fast as its vapour pressure in the model allows at 75 °C in r²SCAN+rVV10. That rate is an upper bound, and the pressure can be several powers of ten off, so any etching, onset or end of growth there is unsure.", "rev-vdW-DF2": 0.0, "r²SCAN+rVV10": 0.0, "optB88-vdW": 0.0, "RPBE": 0.0}, {"member": "WOF4", "note": "WO2F2 or Zn leaves as fast as its vapour pressure in the model allows at 100 °C in rev-vdW-DF2; 200 to 250 °C in r²SCAN+rVV10; 175 to 200 °C in optB88-vdW. That rate is an upper bound, and the pressure can be several powers of ten off, so any etching, onset or end of growth there is unsure. Near or below the simulated amounts of O*, DFT's layers rebuild the face or react, so their saturation is unsure, and a real face may go on reacting.", "rev-vdW-DF2": 0.0, "r²SCAN+rVV10": 0.0, "optB88-vdW": 0.0, "RPBE": 0.0}], "agreement": {"margin": 25.0, "all methods but RPBE": {"on_each_member's_sign": {"agree": 0, "disagree": 0, "too_close_to_tell": 8}, "on_each_pair's_order": {"agree": 0, "disagree": 0, "too_close_to_tell": 28}}, "all methods": {"on_each_member's_sign": {"agree": 0, "disagree": 0, "too_close_to_tell": 8}, "on_each_pair's_order": {"agree": 0, "disagree": 0, "too_close_to_tell": 28}}, "r²SCAN+rVV10 against rev-vdW-DF2": {"on_each_member's_sign": {"agree": 0, "disagree": 0, "too_close_to_tell": 8}, "on_each_pair's_order": {"agree": 0, "disagree": 0, "too_close_to_tell": 28}, "mean_difference": 0.0, "mean_absolute_difference_as_percent_of_the_mean_size": null, "mean_absolute_difference_in_changes_between_members_as_percent_of_their_mean_size": null}, "optB88-vdW against rev-vdW-DF2": {"on_each_member's_sign": {"agree": 0, "disagree": 0, "too_close_to_tell": 8}, "on_each_pair's_order": {"agree": 0, "disagree": 0, "too_close_to_tell": 28}, "mean_difference": 0.0, "mean_absolute_difference_as_percent_of_the_mean_size": null, "mean_absolute_difference_in_changes_between_members_as_percent_of_their_mean_size": null}, "RPBE against rev-vdW-DF2": {"on_each_member's_sign": {"agree": 0, "disagree": 0, "too_close_to_tell": 8}, "on_each_pair's_order": {"agree": 0, "disagree": 0, "too_close_to_tell": 28}, "mean_difference": 0.0, "mean_absolute_difference_as_percent_of_the_mean_size": null, "mean_absolute_difference_in_changes_between_members_as_percent_of_their_mean_size": null}}}]}